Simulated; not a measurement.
{"formula": "TlTa3O6(SeO3)2", "space_group": "P-3m1", "property": "orbital make-up of the electronic states", "method": {"name": "r²SCAN, with Löwdin's projections of the states", "program": "our DFT code", "known_error": "In our tests on 61 crystals, our DFT code and VASP agreed within 0.05 eV on a centre and 1 point on a share nine times in ten, but another choice of orbitals often changes a share by 10 to 60% of itself, and typically moves a centre by 0.1 eV, or by 0.3 for an early metal's d and 0.7 for a metal's p."}, "notes": ["Our DFT code projects the states on free atoms' orbitals, made orthogonal by Löwdin's method, and our own script averages over energy, so counts and shares are approximate.", "A shell's centre is the mean energy of the middle 80% of its filled states, over all its element's atoms, and its marks are the means around their 10% and 90% points. Its count includes its share of the bonds, so a formally empty shell has one too.", "What a shell has below the lowest energy that is counted, as in the 2s bands of N, O and F, is left out, so its count can be short.", "Energies are from the valence-band top, and states are counted down to −12 eV, or −17 for Tl 6s. A shell may have gaps between its marks, so its centre is a mean and needn't be a level. Weight in a distant band can pull a mark far out, and the centre too.", "The shares of the highest filled and the lowest empty state are means over any states that are degenerate with them. Those within 0.3 eV can differ, since a flatter band nearby can outweigh that state.", "The rest of the states lies in shells that aren't named, such as most elements' outer s, or in no orbital, as between the atoms. Most metals' empty p shells aren't projected on, so their neighbours' counts and shares take in part of that weight.", "These states are calculated without spin–orbit coupling, which would split Se 4p, Ta 5d and Tl 6p.", "The remaining notes are on the crystal's structure and ground state.", "In a wide-gap oxide of Ti, V, Nb, Ta, Mo or W, the gap in r²SCAN is typically 0 to 15% below the measured edge of absorption, by our tests."], "structure": {"cell": {"a": 5.542, "c": 10.209}, "sites": [["Tl", "1a", 0, 0, 0], ["Ta", "1b", 0, 0, 0.5], ["Ta", "2d", "1/3", "2/3", 0.2923], ["Se", "2d", "1/3", "2/3", 0.7616], ["O", "6i", 0.1658, 0.8342, 0.3868], ["O", "6i", 0.4927, 0.5073, 0.838]], "relaxed_in": "r²SCAN", "starting_structure": "a guess, made by putting other elements into another crystal's structure, and relaxing or resizing it with learned potentials"}, "values": {"filled_shells": {"Tl 6s": {"electrons_per_atom": 2.0, "centre_eV": -2.19, "lower_mark_eV": -3.9, "upper_mark_eV": -0.4}, "Tl 6p": {"electrons_per_atom": 0.4, "centre_eV": -2.0, "lower_mark_eV": -5.0, "upper_mark_eV": -0.5}, "Ta 5d": {"electrons_per_atom": 2.3, "centre_eV": -3.77, "lower_mark_eV": -5.7, "upper_mark_eV": -1.9}, "Se 4p": {"electrons_per_atom": 2.1, "centre_eV": -4.73, "lower_mark_eV": -5.8, "upper_mark_eV": -0.8}, "O 2p": {"electrons_per_atom": 4.9, "centre_eV": -2.48, "lower_mark_eV": -5.4, "upper_mark_eV": -0.5}}, "shares_within_0.3_eV_of_the_valence_band_top_percent": {"O 2p": 90, "Se 4p": 4, "Tl 6s": 1, "the rest": 4}, "shares_within_0.3_eV_of_the_conduction_band_bottom_percent": {"Ta 5d": 90, "O 2p": 4, "Se 4p": 3, "the rest": 3}, "shares_of_the_highest_filled_state_percent": {"O 2p": 100}, "shares_of_the_lowest_empty_state_percent": {"Ta 5d": 87, "Se 4p": 5, "O 2p": 4, "the rest": 4}}, "ground_state": {"method": "r²SCAN", "program": "our DFT code", "energy_above_hull_meV_per_atom": 0, "magnetic_order": "none"}, "run_times": {"this_property": ["Our DFT code, r²SCAN single point with density of states (18 atoms, 108 k-points, 864-point k-mesh for the density of states): 16 s on 16 vCPUs (AMD EPYC)."]}}